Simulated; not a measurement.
{"series": "Guests at the Σ5 (210)[001] symmetric tilt boundary of Al (fcc)", "what_changes": "the guest", "about": "These values are gathered from the members' own records, and the series may have further members that aren't given here. A pair of members is compared in the methods that have both. The methods disagree on it if two put it in opposite orders, each by more than any stated margin, and it's otherwise too close to tell if one is within that margin. Signs are counted likewise. A percentage is null where the mean size is within the margin. Agreement between methods doesn't show that they're right.", "quantities": [{"quantity": "segregation energy, in eV: the guest's lowest form at the boundary less its lowest in the bulk, so negative where it's bound", "methods_and_checks": ["r²SCAN relaxations, from a learned potential's search, with the other methods as single points on those structures, scaled to their own lattices. They're at 0 K, with one guest in a small periodic cell. In our tests on 14 cases in metals, twice the area moved the lowest segregation energy by 0.04 eV on average (6% of the mean size, and at most 0.20 eV), and the change in the work of separation by 0.05 eV on average (5% of the mean size, and at most 0.39 eV). Harder searches on other potentials found a form over 0.05 eV lower, in the bulk or at the boundary, in none of 40 random cases, and on the faces in 1 of 40. This sort missed its lab check, of segregation energies in metals. Differences between guests' enthalpies in one metal were off by 0.43 eV, or 139% of their measured size. The median of three of our higher-energy boundaries stood for a polycrystal. Ours is the lowest site's energy at 0 K, while a measurement is made hot, and averages over many sites."], "members": [{"member": "H", "r²SCAN": -0.36, "PBEsol": -0.29, "RPBE": -0.29}, {"member": "O", "r²SCAN": -0.23, "PBEsol": -0.12, "RPBE": -0.14}, {"member": "Mg", "r²SCAN": -0.41, "PBEsol": -0.33, "RPBE": -0.34}, {"member": "Si", "r²SCAN": -0.34, "PBEsol": -0.26, "RPBE": -0.26}, {"member": "Ti", "note": "In our tests transition metals in aluminium still felt their images in cells of this size, so the values may be off by about 0.1 eV, which can be all of a weak binding.", "r²SCAN": -0.19, "PBEsol": -0.13, "RPBE": -0.12}, {"member": "Ni", "note": "In our tests transition metals in aluminium still felt their images in cells of this size, so the values may be off by about 0.1 eV, which can be all of a weak binding.", "r²SCAN": -0.99, "PBEsol": -1.0, "RPBE": -0.85}, {"member": "Cu", "r²SCAN": -0.57, "PBEsol": -0.61, "RPBE": -0.47}, {"member": "Ga", "r²SCAN": -0.28, "PBEsol": -0.21, "RPBE": -0.2}, {"member": "Cd", "r²SCAN": -0.54, "PBEsol": -0.38, "RPBE": -0.48}, {"member": "Hg", "r²SCAN": -0.59, "PBEsol": -0.41, "RPBE": -0.52}, {"member": "Pb", "r²SCAN": -1.27, "PBEsol": -1.02, "RPBE": -1.06}, {"member": "Bi", "r²SCAN": -1.4, "PBEsol": -1.11, "RPBE": -1.12}], "agreement": {"margin": 0.05, "all methods": {"on_each_member's_sign": {"agree": 12, "disagree": 0}, "on_each_pair's_order": {"agree": 56, "disagree": 0, "too_close_to_tell": 10}}, "PBEsol against r²SCAN": {"on_each_member's_sign": {"agree": 12, "disagree": 0}, "on_each_pair's_order": {"agree": 56, "disagree": 0, "too_close_to_tell": 10}, "mean_difference": 0.108, "mean_absolute_difference_as_percent_of_the_mean_size": 19.5, "mean_absolute_difference_in_changes_between_members_as_percent_of_their_mean_size": 24.9}, "RPBE against r²SCAN": {"on_each_member's_sign": {"agree": 12, "disagree": 0}, "on_each_pair's_order": {"agree": 59, "disagree": 0, "too_close_to_tell": 7}, "mean_difference": 0.11, "mean_absolute_difference_as_percent_of_the_mean_size": 18.4, "mean_absolute_difference_in_changes_between_members_as_percent_of_their_mean_size": 14.8}}}, {"quantity": "change in the ideal work of separation, in eV for each guest, when the boundary is parted into two free faces, with the guest in its lowest form on or just under either face", "methods_and_checks": ["r²SCAN relaxations, from a learned potential's search, with the other methods as single points on those structures, scaled to their own lattices. They're at 0 K, with one guest in a small periodic cell. In our tests on 14 cases in metals, twice the area moved the lowest segregation energy by 0.04 eV on average (6% of the mean size, and at most 0.20 eV), and the change in the work of separation by 0.05 eV on average (5% of the mean size, and at most 0.39 eV). Harder searches on other potentials found a form over 0.05 eV lower, in the bulk or at the boundary, in none of 40 random cases, and on the faces in 1 of 40. This sort passed its lab check, of the sign of a guest's effect on cohesion in metals. Most of those measurements are loose, and the size of the change is unchecked."], "members": [{"member": "H", "r²SCAN": -0.53, "PBEsol": -0.34, "RPBE": -0.52}, {"member": "O", "r²SCAN": -0.32, "PBEsol": -0.32, "RPBE": -0.41}, {"member": "Mg", "r²SCAN": -0.01, "PBEsol": -0.06, "RPBE": 0.02}, {"member": "Si", "r²SCAN": -0.24, "PBEsol": -0.13, "RPBE": -0.2}, {"member": "Ti", "note": "In our tests transition metals in aluminium still felt their images in cells of this size, so the values may be off by about 0.1 eV, which can be all of a weak binding.", "r²SCAN": 0.25, "PBEsol": 0.23, "RPBE": 0.23}, {"member": "Ni", "note": "In our tests transition metals in aluminium still felt their images in cells of this size, so the values may be off by about 0.1 eV, which can be all of a weak binding.", "r²SCAN": 0.91, "PBEsol": 0.89, "RPBE": 0.74}, {"member": "Cu", "r²SCAN": 0.39, "PBEsol": 0.43, "RPBE": 0.27}, {"member": "Ga", "r²SCAN": -0.27, "PBEsol": -0.23, "RPBE": -0.33}, {"member": "Cd", "r²SCAN": -0.33, "PBEsol": -0.31, "RPBE": -0.41}, {"member": "Hg", "r²SCAN": -0.53, "PBEsol": -0.47, "RPBE": -0.63}, {"member": "Pb", "r²SCAN": -1.14, "PBEsol": -0.91, "RPBE": -1.08}, {"member": "Bi", "r²SCAN": -1.32, "PBEsol": -0.99, "RPBE": -1.14}], "agreement": {"margin": 0.05, "all methods": {"on_each_member's_sign": {"agree": 11, "disagree": 0, "too_close_to_tell": 1}, "on_each_pair's_order": {"agree": 59, "disagree": 0, "too_close_to_tell": 7}}, "PBEsol against r²SCAN": {"on_each_member's_sign": {"agree": 11, "disagree": 0, "too_close_to_tell": 1}, "on_each_pair's_order": {"agree": 60, "disagree": 0, "too_close_to_tell": 6}, "mean_difference": 0.0775, "mean_absolute_difference_as_percent_of_the_mean_size": 17.8, "mean_absolute_difference_in_changes_between_members_as_percent_of_their_mean_size": 18.4}, "RPBE against r²SCAN": {"on_each_member's_sign": {"agree": 11, "disagree": 0, "too_close_to_tell": 1}, "on_each_pair's_order": {"agree": 61, "disagree": 0, "too_close_to_tell": 5}, "mean_difference": -0.0267, "mean_absolute_difference_as_percent_of_the_mean_size": 15.4, "mean_absolute_difference_in_changes_between_members_as_percent_of_their_mean_size": 15.8}}}]}